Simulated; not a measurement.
{"series": "Thermal ALD from TiBr4 and AlH(CH3)2", "what_changes": "the film or its face", "about": "These values are gathered from the members' own records, and the series may have further members that aren't given here. A pair of members is compared in the methods that have both. The methods disagree on it if two put it in opposite orders, each by more than any stated margin, and it's otherwise too close to tell if one is within that margin. Signs are counted likewise. A percentage is null where the mean size is within the margin. Agreement between methods doesn't show that they're right.", "quantities": [{"quantity": "the width of the film's window of self-limited growth up to 400 °C, in K (25 for each temperature in it)", "methods_and_checks": ["Our own mean-field simulations of thermal ALD on one face of the film, every 25 °C from 50 to 650 °C, with rate constants from plane-wave DFT: rev-vdW-DF2's structures and vibrations, and each functional's single points. Doses are 10 Pa of the precursor for 2 s and 100 Pa of each co-reactant for 10 s. optB88-vdW is close kin to rev-vdW-DF2, and RPBE has no dispersion, which can give a molecule a false barrier to landing. The model has only the film's own surface and buries free carbon only where a quantity says so, so it can miss the decomposition that ends a real window. It assumes that by-products never return, so that an uphill cycle can run, that a dose of Si or B limits itself, and that just one layer of a compound film can react in a cycle, and mixes freely. It also assumes that H and a co-reactant's own species don't crowd the precursor's, though in DFT's layers they do. Many windows rest on that, so a note gives rev-vdW-DF2's value with shared crowding where it differs. Each cycle has its own list of steps, whose choice can change a carbon-bearing precursor's growth hundreds of times, and decide whether there is any. A full layer can jam, since a step's products need their whole size in it, which can give a false lack of growth. Growth can be very sensitive to those sizes: making one residue 7% smaller cut one cycle's a hundredfold, and giving fragments that differ only in H their own sizes, in place of one, moved some onsets by over 200 K, in several functionals alike. Growth counts as the film's where it's near its composition, the precursor doesn't go on depositing with its residues, and no one foreign solid stays favoured, with over one atom a nm² of its foreign elements on the face, through all the doses (in unlimited growth, the precursor's) of the last cycle, or of most of the last ones where they swing. One usually is after some dose, so a real film may be impure. Growth doesn't count as self-limited where a longer dose of the precursor, or of a co-reactant with Al or Zn, was found to raise the deposit steeply, to several layers. All four functionals put every checked deposition from a halide, a carbonyl or RuO4 too far uphill, by about half of its enthalpy's mean size, so a lack of growth, or etching, may be false even where they agree. This model missed our pass mark against published processes (70% of each outcome right, and temperatures within 50 K, better than guessing their median and 75% in order). So did an earlier version, whose cases guided its changes. It ran at its own doses, on flat faces, and is fitted to no case, but wasn't built blind to any. Growth counted, self-limited or not, at any temperature that the paper tried, unless one foreign solid stayed favoured. The figures are rev-vdW-DF2's. Its new cases are too few for a pass. Of 6 processes that grew the metal, it grew it in 3, but all of those are just old cases with one more dose. In 6 that grew an oxide or a nitride, it grew no metal, but nothing else either. For 7 precursors, its temperatures of decomposition were a mean 219 K from the published ones (42% of the absolute temperature; +162 K with its sign), or 120 K (23%; +40 K) if their carbon can become graphite, against 85 K for guessing their median. Many of the published ones are only upper bounds, and one is disputed. On the old cases, which are no test of the changes, it grew the metal in 19 of the 24 that did (RPBE in 4, and rev-vdW-DF2 in 2 if every adsorbate crowds every other), and wrongly in 3 of the 11 that didn't. It was off by 78 K (16%; +58 K) in 18 lowest reported temperatures of growth, against 47 K for guessing, and by 267 K (50%; +255 K) in 8 of decomposition, or 126 K (24%; +37 K) with graphite, against 86 K. Temperatures outside 50 to 650 °C count as those ends, and without graphite 9 of the 15 precursors didn't decompose below 650 °C. Most of the processes that grew the metal burn the ligands of Ru, Rh or Ir, and none confirms the model's growth from a chloride, or of a silicide or an aluminide. The model also missed our pass mark on published processes for Co, Cu, Ni, Pt, W and four nitrides, with no silicide or aluminide among them. They were listed beforehand, but the model was then changed after runs on closely related cycles, and a few weren't calculated. In rev-vdW-DF2 it grew the metal in 13 of 15 that did (7 if every adsorbate crowds every other, and 4 in RPBE), though two of those were only a Cu precursor's own decomposition. The count stayed at 13 until more of nitrogen's steps were added, which made it 14, but that came after these results had been seen, so the gain is no test. It grew the metal in just 2 of 12 more that had been set aside as poorer tests. It grew a conducting nitride in 2 of 10 that did, and only from 450 °C. Of 28 that gave an oxide, another nitride or nothing, it wrongly grew the conductor in 11 (4 with that crowding), and nothing in 14. With O₂ or O₃ as the only co-reactant, all 12 processes of Co, Cu, Ni and W really gave oxides, but it gave the metal in 7. It was off by a mean 122 K (23% of the absolute temperature; +89 K with its sign) in 11 lowest reported temperatures of growth, most of all on the nitrides, against 79 K for guessing their median. In 11 temperatures of decomposition, many only bounds and none on Cu or Ni, it was off by 264 K (51%; +264 K), or 135 K (26%; +84 K) with graphite, against 66 K. Those figures count as 650 °C the 2 that didn't grow below that, and the 7 that didn't decompose (1 with graphite)."], "members": [{"member": "Al₃Ti(110)", "note": "TiBr3 leaves as fast as its vapour pressure in the model allows at 150 to 200 °C in rev-vdW-DF2; 200 to 275 °C in r²SCAN+rVV10; 200 to 275 °C in optB88-vdW. That rate is an upper bound, and the pressure can be several powers of ten off, so any etching, onset or end of growth there is unsure. In rev-vdW-DF2 at 275 to 350 °C a dose converts or removes nearly all of the main solid in the one layer within reach, so with a deeper reach it might go on. Near or below the simulated amounts of C*, DFT's layers rebuild the face or react, so their saturation is unsure, and a real face may go on reacting.", "rev-vdW-DF2": 0.0, "r²SCAN+rVV10": 0.0, "optB88-vdW": 0.0, "RPBE": 0.0}, {"member": "γ-TiAl(110)", "note": "TiBr3 leaves as fast as its vapour pressure in the model allows at 175 to 200 °C in rev-vdW-DF2; 200 to 275 °C in r²SCAN+rVV10; 200 to 275 °C in optB88-vdW. That rate is an upper bound, and the pressure can be several powers of ten off, so any etching, onset or end of growth there is unsure. In rev-vdW-DF2 at 250 to 375 °C a dose converts or removes nearly all of the main solid in the one layer within reach, so with a deeper reach it might go on. Near or below the simulated amounts of C*, DFT's layers rebuild the face or react, so their saturation is unsure, and a real face may go on reacting.", "rev-vdW-DF2": 0.0, "r²SCAN+rVV10": 0.0, "optB88-vdW": 0.0, "RPBE": 0.0}], "agreement": {"margin": 25.0, "all methods but RPBE": {"on_each_member's_sign": {"agree": 0, "disagree": 0, "too_close_to_tell": 2}, "on_each_pair's_order": {"agree": 0, "disagree": 0, "too_close_to_tell": 1}}, "all methods": {"on_each_member's_sign": {"agree": 0, "disagree": 0, "too_close_to_tell": 2}, "on_each_pair's_order": {"agree": 0, "disagree": 0, "too_close_to_tell": 1}}, "r²SCAN+rVV10 against rev-vdW-DF2": {"on_each_member's_sign": {"agree": 0, "disagree": 0, "too_close_to_tell": 2}, "on_each_pair's_order": {"agree": 0, "disagree": 0, "too_close_to_tell": 1}, "mean_difference": 0.0, "mean_absolute_difference_as_percent_of_the_mean_size": null, "mean_absolute_difference_in_changes_between_members_as_percent_of_their_mean_size": null}, "optB88-vdW against rev-vdW-DF2": {"on_each_member's_sign": {"agree": 0, "disagree": 0, "too_close_to_tell": 2}, "on_each_pair's_order": {"agree": 0, "disagree": 0, "too_close_to_tell": 1}, "mean_difference": 0.0, "mean_absolute_difference_as_percent_of_the_mean_size": null, "mean_absolute_difference_in_changes_between_members_as_percent_of_their_mean_size": null}, "RPBE against rev-vdW-DF2": {"on_each_member's_sign": {"agree": 0, "disagree": 0, "too_close_to_tell": 2}, "on_each_pair's_order": {"agree": 0, "disagree": 0, "too_close_to_tell": 1}, "mean_difference": 0.0, "mean_absolute_difference_as_percent_of_the_mean_size": null, "mean_absolute_difference_in_changes_between_members_as_percent_of_their_mean_size": null}}}]}